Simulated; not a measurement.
{"formula": "La7Ru4C9", "space_group": "C2/m", "property": "plasma frequency and Fermi velocity", "method": {"name": "r²SCAN", "program": "The DFT code and BoltzTraP2 26.3.1", "known_error": "In our tests on 28 metals, its plasma frequencies missed the measured ones by 13% in the median and were mostly too high, most of all in the magnets Fe and FeSn, at 1.7 and 2.6 times the measured."}, "notes": ["BoltzTraP2 interpolated the bands from 163 irreducible k-points. The sums over the Fermi surface are at 300 K, without spin–orbit coupling. The plasma frequency is Drude's, unscreened. All electrons are taken to have one mean free path λ, which isn't calculated. Correlations that make electrons heavier are left out."], "structure": {"cell": {"a": 11.988, "b": 5.425, "c": 11.946, "beta": 110.69}, "sites": [["La", "2a", 0, 0, 0], ["La", "4i", 0.1411, 0, 0.6181], ["La", "4i", 0.1443, 0, 0.3208], ["La", "4i", 0.3721, 0, 0.1558], ["Ru", "4i", 0.3595, 0, 0.859], ["Ru", "4i", 0.4355, 0, 0.5717], ["C", "2b", 0, 0.5, 0], ["C", "4i", 0.0814, 0, 0.8209], ["C", "4i", 0.1988, 0, 0.8578], ["C", "4i", 0.3926, 0, 0.3882], ["C", "4i", 0.3863, 0, 0.7102]], "relaxed_in": "r²SCAN", "starting_structure": "a guess, made by putting other elements into another crystal's structure, and relaxing or resizing it with learned potentials"}, "values": {"plasma_frequency_eV": 1.31, "rms_fermi_velocity_1e5_m_per_s": 1.71, "resistivity_times_mean_free_path_1e-16_ohm_m2": 53.0, "lowest_plasma_frequency_eV": 1.19, "highest_plasma_frequency_eV": 1.39, "resistivity_times_mean_free_path_along_best_axis_1e-16_ohm_m2": 47.8, "resistivity_times_mean_free_path_along_worst_axis_1e-16_ohm_m2": 59.0}, "ground_state": {"method": "r²SCAN", "program": "dft", "energy_above_hull_meV_per_atom": 0, "magnetic_order": "none"}, "notes_on_the_results": {"notes": ["The plasma frequency is 1.39 eV at 13° from c, 1.35 at 13° from the normal to the bc plane and 1.19 along b, with a root mean square of 1.31. On their own k-mesh, these sums have 0.41 states per eV and atom at the Fermi level.", "The resistivity times λ is 47.8 × 10⁻¹⁶ Ω m² at 13° from [10−1], 53.4 at 13° from [101] and 59.0 along b, with a harmonic mean of 53.0."]}, "run_times": {"this_property": ["r²SCAN single point with band energies, 3 runs (20 atoms, 128 k-points): from 22 s (bands at 69 k-points) to 50 s (bands at 320 k-points) on 16 vCPUs (AMD EPYC), summing to 98 s.", "BoltzTraP2, band interpolation and Boltzmann transport, 2 runs (20 atoms, 6 bands): 3 s (69 irreducible k-points) and 3 s (163 irreducible k-points) on 4 vCPUs (AMD EPYC).", "Together these used 27 vCPU-minutes."]}}